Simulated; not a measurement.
{"material": "P-6m2 NbN(10-10) on P2₁2₁2₁ As₂O₅(100)", "family": "metals on semiconductors and insulators", "design": {"substrate": "As2O5", "film": "NbN P-6m2", "fit": 1}, "method": "One abrupt interface between two stoichiometric slabs in vacuum, at 0 K, with the film strained to the substrate. Indices are on the axes of each space group's standard setting. Each crystal was relaxed beforehand in r²SCAN+rVV10 in VASP. The learned potential PET-MAD ranked its faces and endings, and with D3 chose the arrangement, and but for magnetic metals and some other magnets set the film's thinning and inner displacements and each slab's far face, which DFT holds as they are. r²SCAN+rVV10 in our DFT code (PAW, 480 eV, dipole correction) relaxed up to 6 Å on each side of the interface, and the same atoms of each slab alone, for up to three pairs of endings. The values are those of the pair with the highest work of separation less the cost of its two cuts, which is the potential's less what the bare slabs gain in DFT. Band edges are those of the unstrained bulk crystals in HSE06, plus any spin–orbit shift from r²SCAN in VASP, lined up by the atoms' potentials in each slab's middle, and followed to the interface along any field there.", "check_against_measurements": {"summary": "The barriers were compared with published measurements on 249 pairs, whatever face was measured and with a pair's two barriers related by its measured gap, and were 0.45 eV off for electrons and 0.53 for holes (root mean square), with the largest misses on wide gaps. Their differences between two substrates under one metal beat predicting none, though for electrons only narrowly without the gaps of over 5 eV, but those between two metals on one substrate didn't: they were 0.44 eV off against 0.38, though 70% of those measured at 0.2 eV or more had the right sign. The works were compared with those of 62 pairs, mostly from liquid drops on ceramics or glass and then raised by 28% (the median by which the solid metals' calculated surface energies exceed their liquids' measured surface tensions), and were 0.76 J/m² too high on average, most of all on nitrides, SiC and diamond, and their differences were worse than predicting none (1.04 against 0.54 J/m²). The dipole is unchecked. Where two metals' barriers were calculated to differ by 0.65 eV or more, the measured difference was typically a third of that, so a ranking of metals is the calculation's, and may not hold in real contacts. The 25 electron barriers that were calculated at 0.6 eV or less, with 1.5 eV or more for holes, were 0.5 eV too low on average. About a fifth of the library was added after this comparison: most of its magnets, ordered alloys and semimetals, every crystal of over 24 atoms, and those with Pr, Nd or a noble gas. Eleven electron barriers with those metals, seven of them Cr's, were then 0.77 eV off, or 0.43 without Cr on BN, which was 2.2 eV too low. Three more were stopped unfinished.", "properties": {"electron barrier": {"bar": "missed, with an error in a change of substrate of 0.63 eV, against a bar of 0.40 and 1.31 for predicting no change", "least_change_taken_as_resolved": "0.65 eV"}, "hole barrier": {"bar": "missed, with an error in a change of substrate of 0.80 eV, against a bar of 0.40 and 1.71 for predicting no change", "least_change_taken_as_resolved": "0.8 eV"}}, "failed": {"a barrier's change between two metals on one substrate": "an error of 0.44 eV, against a bar of 0.40 and 0.38 for predicting no change", "work of separation": "an error in a change of 1.04 J/m², against a bar of 0.45 and 0.54 for predicting no change"}}, "warnings": ["Only those faces of As₂O₅ that have small cells were tried, so it may have one of lower energy.", "Nothing tests how far the two crystals would react in time, or whether this interface could be grown. Other faces, endings or oxygen contents can give very different values."], "caution": "Some of these results are doubtful; see the notes after them.", "substrate": {"formula": "As2O5", "space_group": "P2_12_12_1", "lattice_lengths_A": [4.635, 8.477, 8.655], "face": "(100)", "cells_in_the_ending": 1, "outer_planes_before_relaxing": "O, O₂ at 0.8 Å, As₂O at 1.2 Å, O at 1.4 Å (the cut goes through a plane of As₂O₃, and leaves it partly filled, with As₂O₂)", "on_the_relaxed_bare_face": "each element's outermost atom lies at a depth of 0.0 Å for O and 1.2 Å for As", "hse06_gap_eV": 3.79, "r2scan_rvv10_gap_without_spin_orbit_coupling_eV": 2.52, "spin_orbit_coupling_included": true, "bare_ionisation_energy_eV": 9.81, "bare_electron_affinity_eV": 6.02}, "film": {"formula": "NbN", "space_group": "P-6m2", "lattice_lengths_A": [2.948, 2.948, 2.873], "face": "(10-10)", "cells_in_the_ending": 1, "outer_planes_before_relaxing": "N, Nb at 0.9 Å, N at 2.6 Å", "on_the_relaxed_bare_face": "each element's outermost atom lies at a depth of 0.0 Å for N and 0.6 Å for Nb", "note": "The lattice lengths are the unstrained crystal's, and the bare levels the strained film's.", "bare_work_function_eV": 5.64}, "fit": "9 cells of NbN(10-10) on 1 of As₂O₅(100), with [0001] along [010], in 73.4 Å² and 202 atoms; the film is strained by −1.6% and −2.1% in the plane and +1.1% along its normal", "values": {"electron_barrier_eV": -0.05, "hole_barrier_eV": 3.84, "work_of_separation_J_per_m2": 1.56, "shortest_distance_across_A": 1.96, "interface_dipole_eV": -0.34}, "standard_errors": {"electron_barrier_eV": 0.2, "hole_barrier_eV": 0.2, "interface_dipole_eV": 0.2}, "definitions": {"electron_barrier_eV": "The substrate's conduction edge less the Fermi level.", "hole_barrier_eV": "The Fermi level less the substrate's valence edge.", "work_of_separation_J_per_m2": "The energy to part the interface into two relaxed slabs, with the film still strained.", "shortest_distance_across_A": "The shortest distance between an atom of the substrate and one of the film.", "interface_dipole_eV": "How far joining raises the film's levels against the substrate's, from where a common vacuum level puts them.", "standard_errors": "Rough allowances for tied endings, a field in a slab, charge in r²SCAN's bands or a semimetal's gap on the k-mesh. They aren't statistical, and leave out the method's own error."}, "search": ["the learned potential PET-MAD, with D3's dispersion, relaxed 30 placings of 3 pairs of endings, and has a work of separation of 1.83 J/m² for this one", "As₂O₅ ends, before relaxing and in one cell of its face, in O, O₂ at 0.8 Å, As₂O at 1.2 Å, O at 1.4 Å (the cut goes through a plane of As₂O₃, and leaves it partly filled, with As₂O₂)", "NbN ends, before relaxing and in one cell of its face, in N, Nb at 0.9 Å, N at 2.6 Å"], "other_endings": ["in the same DFT with As₂O₅ ending in AsO, O₂ at 0.9 Å, AsO₂ at 1.3 Å, AsO₂ at 2.2 Å (the cut goes through a plane of As₂O₃, and leaves it partly filled, with AsO), which ranks 0.68 J/m² behind: electron barrier 2.05 eV, hole barrier 1.74 eV, dipole −1.61 eV and work of separation 0.73 J/m², with a bare ionisation energy of 8.99 eV for As₂O₅ and Nb–O nearest across (its joined cell's furthest atom, of Nb, moved 1.32 Å; less sure, for states deep in a bare slab's gap, a rearranged joined cell and a rearranged bare slab)", "in the same DFT with As₂O₅ ending in AsO, AsO₂ at 1.2 Å, O at 1.4 Å, O at 1.8 Å (the cut goes through a plane of As₂O₃, and leaves it partly filled, with AsO), which ranks 0.71 J/m² behind: electron barrier 2.36 eV, hole barrier 1.43 eV, dipole −1.97 eV and work of separation 0.73 J/m², with a bare ionisation energy of 9.04 eV for As₂O₅ and Nb–O nearest across (its joined cell's furthest atom, of Nb, moved 1.34 Å; less sure, for a field in a slab and a rearranged joined cell)"], "bonding": "shortest distance across 1.96 Å (Nb–O, the film's atom first); contacts within 1.17 times their covalent radii and 0.7 Å of both atoms' shortest: Nb–O 5.5 per nm² at 1.96–2.40 Å", "structure": {"cell_A": [[8.477, 0.0, 0.0], [0.0, 8.655, 0.0], [0.0, 0.0, 46.08]], "symbols": "O O O As As O O O O As As O O O O O O As As O O O O As As O O O O O O As As O O O O As As O O O O O O As As O O O O As As O O O O O O As As O O O O As As O O O O O O As As O O O O As As O O O O O O As As O O O O As As O O O O O O As As O O O O As As O O O Nb N Nb N Nb N Nb N Nb N Nb N Nb N Nb N Nb N Nb N Nb N Nb N Nb N Nb N Nb N Nb N Nb N Nb N Nb N Nb N Nb N Nb N Nb N Nb N Nb N Nb N Nb N Nb N Nb N Nb N Nb N Nb N Nb N Nb N Nb N Nb N Nb N Nb N Nb N Nb N Nb N Nb N Nb N Nb N Nb N", "substrate_atoms": 112, "positions_from_the_learned_potential_A": [[7.46, 2.21, 6.89], [1.59, 1.24, 7.78], [4.35, 1.17, 7.84], [5.56, 5.02, 8.16], [8.32, 1.66, 8.12], [1.89, 8.5, 7.98], [8.01, 0.11, 8.85], [4.28, 3.91, 8.75], [6.88, 4.63, 9.23], [4.47, 2.19, 9.06], [1.03, 7.98, 9.48], [4.97, 6.49, 9.11], [0.09, 2.74, 9.46], [6.08, 2.09, 9.72], [2.28, 6.63, 9.74], [8.32, 6.82, 10.07], [3.3, 2.15, 10.34], [7.14, 3.34, 10.45], [3.88, 6.78, 10.36], [1.43, 0.4, 10.73], [4.11, 8.43, 10.71], [8.43, 4.38, 11.32], [5.78, 3.91, 11.49], [8.2, 6.02, 11.57], [2.97, 0.9, 11.6], [7.52, 2.02, 11.67], [4.02, 5.79, 11.72], [6.59, 6.43, 11.93], [1.92, 2.17, 12.4], [4.45, 1.44, 12.51], [0.96, 6.45, 12.62], [5.52, 5.15, 12.73], [0.28, 1.87, 12.79], [2.69, 8.3, 12.87], [0.04, 0.21, 13.07], [4.28, 4.12, 13.56], [6.92, 4.7, 13.76], [4.52, 2.46, 13.85], [1.29, 7.8, 13.88], [5.16, 6.54, 13.94], [0.18, 2.88, 14.12], [6.15, 2.18, 14.27], [2.33, 6.5, 14.67], [8.29, 7.21, 14.82], [3.31, 2.22, 15.01], [7.19, 3.48, 15.06], [3.96, 6.78, 15.09], [1.56, 0.37, 15.18], [4.2, 8.45, 15.39], [8.44, 4.53, 15.87], [5.79, 3.96, 16.08], [8.2, 6.2, 16.17], [2.95, 0.85, 16.2], [7.55, 2.11, 16.26], [4.06, 5.78, 16.44], [6.56, 6.48, 16.59], [1.91, 2.15, 16.99], [4.42, 1.45, 17.14], [0.92, 6.44, 17.32], [5.53, 5.18, 17.38], [0.28, 1.87, 17.41], [2.68, 8.29, 17.5], [0.04, 0.21, 17.71], [4.28, 4.12, 18.19], [6.92, 4.7, 18.4], [4.52, 2.46, 18.49], [1.29, 7.8, 18.52], [5.16, 6.54, 18.58], [0.18, 2.88, 18.76], [6.15, 2.18, 18.91], [2.33, 6.5, 19.31], [8.29, 7.21, 19.46], [3.31, 2.22, 19.64], [7.19, 3.48, 19.7], [3.96, 6.78, 19.73], [1.56, 0.37, 19.82], [4.2, 8.45, 20.03], [8.42, 4.52, 20.55], [5.82, 3.95, 20.79], [8.21, 6.19, 20.78], [2.94, 0.84, 20.81], [7.53, 2.1, 20.95], [4.06, 5.8, 21.1], [6.59, 6.49, 21.22], [1.9, 2.1, 21.66], [4.4, 1.45, 21.85], [0.89, 6.35, 22.01], [5.53, 5.24, 21.98], [0.28, 1.74, 22.0], [2.68, 8.22, 22.07], [0.01, 0.09, 22.3], [4.35, 4.2, 22.92], [6.94, 4.83, 23.13], [4.6, 2.52, 23.12], [1.31, 7.73, 23.12], [5.23, 6.63, 23.22], [0.23, 2.6, 23.5], [6.24, 2.29, 23.49], [2.44, 6.5, 23.91], [8.46, 7.21, 24.28], [3.59, 2.34, 24.47], [7.43, 3.57, 24.16], [4.03, 6.86, 24.36], [1.64, 0.43, 24.28], [4.23, 8.47, 24.86], [0.29, 4.54, 24.87], [6.81, 3.15, 25.72], [0.09, 6.11, 25.6], [2.86, 0.95, 25.38], [4.3, 5.91, 25.73], [7.11, 6.16, 26.4], [1.46, 6.31, 26.52], [4.25, 0.42, 39.19], [5.66, 1.86, 38.3], [4.25, 1.86, 36.62], [5.66, 3.3, 35.74], [4.25, 0.42, 34.03], [5.66, 1.86, 33.16], [4.25, 1.86, 31.46], [5.6, 3.32, 30.68], [4.3, 3.31, 28.91], [5.67, 1.88, 28.13], [4.25, 6.19, 39.19], [5.66, 7.63, 38.3], [4.25, 7.63, 36.62], [5.66, 0.42, 35.74], [4.25, 6.19, 34.03], [5.66, 7.63, 33.16], [4.25, 7.59, 31.43], [5.66, 0.42, 30.57], [4.25, 0.42, 28.85], [5.6, 7.63, 28.14], [4.25, 3.3, 39.19], [5.66, 4.74, 38.3], [4.25, 4.75, 36.62], [5.66, 6.19, 35.74], [4.25, 3.31, 34.03], [5.66, 4.75, 33.16], [4.25, 4.77, 31.45], [5.73, 6.17, 30.63], [4.19, 6.18, 27.65], [5.63, 4.71, 28.1], [7.07, 0.42, 39.19], [0.01, 1.86, 38.3], [7.07, 1.86, 36.62], [0.01, 3.3, 35.74], [7.07, 0.42, 34.03], [0.01, 1.86, 33.16], [7.07, 1.89, 31.44], [0.08, 3.29, 30.68], [7.08, 3.28, 27.61], [8.47, 1.87, 28.12], [7.07, 6.19, 39.19], [0.01, 7.63, 38.3], [7.07, 7.63, 36.62], [0.01, 0.42, 35.74], [7.07, 6.19, 34.03], [0.01, 7.63, 33.16], [7.07, 7.61, 31.43], [8.47, 0.44, 30.57], [7.06, 0.42, 28.83], [8.45, 7.69, 28.24], [7.07, 3.3, 39.19], [0.01, 4.74, 38.3], [7.07, 4.75, 36.62], [0.01, 6.19, 35.74], [7.07, 3.31, 34.03], [0.01, 4.75, 33.16], [7.07, 4.72, 31.43], [8.47, 6.17, 30.53], [7.03, 6.19, 28.75], [8.45, 4.64, 28.17], [1.42, 0.42, 39.19], [2.83, 1.86, 38.3], [1.42, 1.86, 36.62], [2.83, 3.3, 35.74], [1.42, 0.42, 34.03], [2.84, 1.86, 33.16], [1.42, 1.86, 31.46], [2.84, 3.32, 30.61], [1.4, 3.29, 28.9], [2.85, 1.89, 28.22], [1.42, 6.19, 39.19], [2.83, 7.63, 38.3], [1.42, 7.63, 36.62], [2.83, 0.42, 35.74], [1.42, 6.19, 34.03], [2.84, 7.63, 33.16], [1.42, 7.62, 31.43], [2.85, 0.4, 30.58], [1.43, 0.42, 28.84], [2.89, 7.67, 28.13], [1.42, 3.3, 39.19], [2.83, 4.74, 38.3], [1.42, 4.75, 36.62], [2.83, 6.19, 35.74], [1.42, 3.31, 34.03], [2.84, 4.75, 33.16], [1.42, 4.76, 31.45], [2.77, 6.2, 30.64], [1.42, 6.2, 28.74], [2.9, 4.73, 28.19]], "relaxed_positions_A": [[7.46, 2.21, 6.89], [1.59, 1.24, 7.78], [4.35, 1.17, 7.84], [5.56, 5.02, 8.16], [8.32, 1.66, 8.12], [1.89, 8.5, 7.98], [8.01, 0.11, 8.85], [4.28, 3.91, 8.75], [6.88, 4.63, 9.23], [4.47, 2.19, 9.06], [1.03, 7.98, 9.48], [4.97, 6.49, 9.11], [0.09, 2.74, 9.46], [6.08, 2.09, 9.72], [2.28, 6.63, 9.74], [8.32, 6.82, 10.07], [3.3, 2.15, 10.34], [7.14, 3.34, 10.45], [3.88, 6.78, 10.36], [1.43, 0.4, 10.73], [4.11, 8.43, 10.71], [8.43, 4.38, 11.32], [5.78, 3.91, 11.49], [8.2, 6.02, 11.57], [2.97, 0.9, 11.6], [7.52, 2.02, 11.67], [4.02, 5.79, 11.72], [6.59, 6.43, 11.93], [1.92, 2.17, 12.4], [4.45, 1.44, 12.51], [0.96, 6.45, 12.62], [5.52, 5.15, 12.73], [0.28, 1.87, 12.79], [2.69, 8.3, 12.87], [0.04, 0.21, 13.07], [4.28, 4.12, 13.56], [6.92, 4.7, 13.76], [4.52, 2.46, 13.85], [1.29, 7.8, 13.88], [5.16, 6.54, 13.94], [0.18, 2.88, 14.12], [6.15, 2.18, 14.27], [2.33, 6.5, 14.67], [8.29, 7.21, 14.82], [3.31, 2.22, 15.01], [7.19, 3.48, 15.06], [3.96, 6.78, 15.09], [1.56, 0.37, 15.18], [4.2, 8.45, 15.39], [8.44, 4.53, 15.87], [5.79, 3.96, 16.08], [8.2, 6.2, 16.17], [2.95, 0.85, 16.2], [7.55, 2.11, 16.26], [4.06, 5.78, 16.44], [6.56, 6.48, 16.59], [1.91, 2.15, 16.99], [4.42, 1.45, 17.14], [0.92, 6.44, 17.32], [5.53, 5.18, 17.38], [0.28, 1.87, 17.41], [2.68, 8.29, 17.5], [0.04, 0.21, 17.71], [4.28, 4.12, 18.19], [6.92, 4.7, 18.4], [4.52, 2.46, 18.49], [1.29, 7.8, 18.52], [5.16, 6.54, 18.58], [0.18, 2.88, 18.76], [6.15, 2.18, 18.91], [2.33, 6.5, 19.31], [8.29, 7.21, 19.46], [3.31, 2.22, 19.64], [7.19, 3.48, 19.7], [3.96, 6.78, 19.73], [1.56, 0.37, 19.82], [4.2, 8.45, 20.03], [8.43, 4.52, 20.52], [5.82, 3.95, 20.78], [8.21, 6.19, 20.79], [2.94, 0.83, 20.83], [7.55, 2.1, 20.92], [4.06, 5.77, 21.07], [6.58, 6.48, 21.19], [1.89, 2.1, 21.65], [4.39, 1.45, 21.85], [0.9, 6.35, 21.99], [5.53, 5.23, 22.0], [0.27, 1.73, 22.01], [2.67, 8.21, 22.06], [0.02, 0.09, 22.3], [4.34, 4.18, 22.89], [6.94, 4.82, 23.1], [4.62, 2.51, 23.13], [1.31, 7.72, 23.14], [5.21, 6.62, 23.18], [0.24, 2.62, 23.48], [6.25, 2.29, 23.46], [2.45, 6.49, 23.88], [8.47, 7.2, 24.26], [3.6, 2.32, 24.48], [7.44, 3.59, 24.19], [4.04, 6.81, 24.36], [1.66, 0.43, 24.27], [4.26, 8.45, 24.8], [0.29, 4.56, 24.86], [6.81, 3.14, 25.7], [0.09, 6.13, 25.62], [2.91, 0.89, 25.38], [4.3, 5.86, 25.7], [7.09, 6.21, 26.36], [1.48, 6.32, 26.52], [4.24, 0.42, 39.22], [5.65, 1.87, 38.33], [4.24, 1.87, 36.65], [5.65, 3.31, 35.77], [4.24, 0.43, 34.06], [5.65, 1.87, 33.19], [4.23, 1.87, 31.49], [5.58, 3.34, 30.72], [4.28, 3.32, 28.94], [5.64, 1.88, 28.14], [4.24, 6.19, 39.22], [5.65, 7.64, 38.33], [4.24, 7.64, 36.65], [5.65, 0.43, 35.77], [4.24, 6.2, 34.06], [5.65, 7.64, 33.19], [4.24, 7.6, 31.45], [5.66, 0.43, 30.58], [4.25, 0.41, 28.89], [5.61, 7.63, 28.15], [4.24, 3.31, 39.22], [5.65, 4.75, 38.33], [4.24, 4.75, 36.65], [5.65, 6.2, 35.77], [4.24, 3.31, 34.06], [5.65, 4.75, 33.19], [4.23, 4.79, 31.49], [5.75, 6.16, 30.66], [4.17, 6.16, 27.66], [5.61, 4.73, 28.09], [7.06, 0.42, 39.22], [-0.01, 1.87, 38.33], [7.06, 1.87, 36.65], [-0.0, 3.31, 35.77], [7.06, 0.43, 34.06], [-0.0, 1.87, 33.19], [7.06, 1.91, 31.47], [0.07, 3.31, 30.72], [7.08, 3.28, 27.64], [8.46, 1.89, 28.14], [7.06, 6.19, 39.22], [-0.01, 7.64, 38.33], [7.06, 7.64, 36.65], [-0.0, 0.43, 35.77], [7.06, 6.2, 34.06], [-0.0, 7.64, 33.19], [7.07, 7.63, 31.46], [8.46, 0.45, 30.6], [7.04, 0.43, 28.85], [8.44, 7.69, 28.27], [7.06, 3.31, 39.22], [-0.01, 4.75, 38.33], [7.06, 4.75, 36.65], [-0.0, 6.2, 35.77], [7.06, 3.31, 34.06], [-0.0, 4.75, 33.19], [7.07, 4.74, 31.48], [8.46, 6.18, 30.56], [7.01, 6.23, 28.75], [8.41, 4.67, 28.21], [1.41, 0.42, 39.22], [2.82, 1.87, 38.33], [1.41, 1.87, 36.65], [2.82, 3.31, 35.77], [1.41, 0.43, 34.06], [2.82, 1.87, 33.19], [1.42, 1.87, 31.5], [2.83, 3.33, 30.64], [1.39, 3.31, 28.94], [2.85, 1.91, 28.28], [1.41, 6.19, 39.22], [2.82, 7.64, 38.33], [1.41, 7.64, 36.65], [2.82, 0.43, 35.77], [1.41, 6.2, 34.06], [2.82, 7.64, 33.19], [1.4, 7.63, 31.47], [2.83, 0.41, 30.62], [1.41, 0.44, 28.87], [2.87, 7.66, 28.18], [1.41, 3.31, 39.22], [2.82, 4.75, 38.33], [1.41, 4.75, 36.65], [2.82, 6.2, 35.77], [1.41, 3.31, 34.06], [2.82, 4.75, 33.19], [1.41, 4.77, 31.5], [2.74, 6.21, 30.67], [1.42, 6.21, 28.81], [2.88, 4.73, 28.23]], "largest_force_eV_per_A": 0.053}, "notes_on_the_results": {"known_limit": "Against measurements of liquid metals on crystals with a gap, this method's works of separation did worse than predicting no change. They are those of ideal, clean faces, and can be many times the measured ones, above all on diamond, SiC and nitrides. ", "warnings": ["As₂O₅'s bare levels, and so the dipole, are those of its partly filled plane, and may be far from a real surface's. So may the line-up, where the crystals hardly bond.", "The Fermi level has reached r²SCAN's own conduction band, whose carriers hold it back, so the barriers are less sure. The edges are read just behind the relaxed atoms.", "A negative barrier's size isn't reliable, since the edges were corrected after the charge had settled, and the k-mesh misses the band's extremum. It means that there is little or no barrier, and that the other is about the gap.", "The joined cell has rearranged, moving an atom of O in As₂O₅ by 1.3 Å and an atom of Nb in NbN by 1.3 Å, and another search could end elsewhere."]}, "run_times": ["structure search with the learned potential PET-MAD and D3 (202 atoms): 971 s on 16 vCPUs (AMD EPYC).", "r²SCAN+rVV10 potentials and edges of a bulk crystal in our DFT code (28 atoms): 23 s on 16 vCPUs (Intel Xeon).", "HSE06 band edges of a bulk crystal in our DFT code (28 atoms): 14 s on 60 vCPUs (AMD EPYC).", "r²SCAN+rVV10 relaxation of a slab in our DFT code, 7 runs (90 to 202 atoms): 25 to 1,396 s each on 16 vCPUs (AMD EPYC).", "r²SCAN+rVV10 single point of a slab in our DFT code, 7 runs (90 to 202 atoms): 24 to 802 s each on 16 vCPUs (AMD EPYC, Intel Xeon)."]}